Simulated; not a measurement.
{"formula": "Y6NiSi2S14", "space_group": "P3", "property": "effective masses", "method": {"name": "r²SCAN without spin–orbit coupling or phonons, as the bare bands' conductivity masses, averaged over each edge's carriers at 300 K", "program": "The DFT code and BoltzTraP2 26.3.1", "known_error": "We have no test on magnets or on bands as narrow as its electrons' and holes', whose masses depend strongly on the functional, and whose real carriers often hop as small polarons."}, "notes": ["A carrier's mass is the harmonic mean over directions.", "The distance to the next band is the least at one k-point, among the states within 0.1 eV of the edge.", "A density-of-states mass is that of one band with both spins which would hold as many carriers.", "The moments are held in their order, which a real crystal may have lost at 300 K. Another order, even of nearly the same energy, can halve or double a heavy mass.", "Coordinates of k are in the reciprocal axes of the conventional cell.", "The remaining notes are on the crystal's structure and ground state.", "r²SCAN can choose the wrong magnetic order, or give one to a crystal that really has none."], "caution": "Some of these results are doubtful; see the notes after them.", "structure": {"cell": {"a": 9.803, "c": 5.69}, "sites": [["Y", "3d", 0.1309, 0.3555, 0], ["Y", "3d", 0.3572, 0.2266, 0.4992], ["Ni", "1a", 0, 0, 0.2883], ["Si", "1b", "1/3", "2/3", 0.41], ["Si", "1c", "2/3", "1/3", 0.9167], ["S", "1b", "1/3", "2/3", 0.7787], ["S", "1c", "2/3", "1/3", 0.285], ["S", "3d", 0.0898, 0.2456, 0.5212], ["S", "3d", 0.1052, 0.5818, 0.2625], ["S", "3d", 0.2426, 0.1508, 0.0491], ["S", "3d", 0.5222, 0.1053, 0.769]], "relaxed_in": "r²SCAN", "starting_structure": "a guess, made by putting other elements into another crystal's structure, and relaxing or resizing it with learned potentials"}, "values": {"electron_mass_mₑ": 6.8, "electron_masses_by_direction_mₑ": {"in the ab plane": 8.5, "along c": 4.8}, "electron_density_of_states_mass_mₑ": 4.3, "effective_density_of_conduction_states_at_300_K_per_cm3": 2.3e+20, "conduction_bottom_at": "L", "distance_to_the_next_conduction_band_of_its_spin_eV": 0.01, "distance_to_the_conduction_bottom_of_the_other_spin_eV": 0.53, "hole_mass_mₑ": 4.4, "hole_masses_by_direction_mₑ": {"in the ab plane": 3.8, "along c": 6.7}, "hole_density_of_states_mass_mₑ": 5.0, "effective_density_of_valence_states_at_300_K_per_cm3": 2.8e+20, "valence_top_at": "near k = (0, 0, 0.35)", "distance_to_the_next_valence_band_of_its_spin_eV": 0.0, "distance_to_the_valence_top_of_the_other_spin_eV": 0.3}, "ground_state": {"method": "r²SCAN", "program": "dft", "energy_above_hull_meV_per_atom": 0, "magnetic_order": "ferromagnetic", "kind_of_order_is_decided_in_this_method": false}, "notes_on_the_results": {"notes": ["HSE06 puts the conduction bottom at M, so the electrons' masses may differ from these.", "The gap of these bands, 1.66 eV, is well under HSE06's, 2.90, but HSE06 can overstate the gaps of such compounds, so either may be the nearer.", "The remaining notes are on the crystal's structure and ground state.", "The magnetic order is undecided, since the lowest states are too close to rank with confidence.", "The gap depends on the order: in r²SCAN and on the same k-points, another state, with opposed spins and no net moment, has a gap that is 0.06 eV wider.", "Without a U, the gap in r²SCAN of a compound with moments on an open d shell can be several times too narrow."]}, "run_times": {"this_property": ["r²SCAN single point with band energies, 6 runs (23 atoms, 112 k-points, spin-polarised): from 32 s (bands at 1 k-point) to 3.7 min (bands at 320 k-points) on 16 vCPUs (AMD EPYC), summing to 11 min.", "BoltzTraP2, band interpolation and Boltzmann transport (23 atoms, 10 bands, 253 irreducible k-points): 5 s on 4 vCPUs (Intel Xeon).", "Together these used 2.9 vCPU-hours."]}}